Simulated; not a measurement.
{"series": "Adsorption of oxidants on fluorinated monoclinic ZrO₂(001), with 7.5 bridging F per nm²", "what_changes": "the oxidant", "about": "These values are gathered from the members' own records, and the series may have further members that aren't given here. A pair of members is compared in the methods that have both. The methods disagree on it if two put it in opposite orders, each by more than any stated margin, and it's otherwise too close to tell if one is within that margin. Signs are counted likewise. A percentage is null where the mean size is within the margin. Agreement between methods doesn't show that they're right.", "quantities": [{"quantity": "adsorption energy, in eV", "methods_and_checks": ["Plane-wave PAW DFT, with one adsorbate in a periodic slab's cell. A learned potential proposed the poses, r²SCAN+rVV10 relaxed the best, and the other functionals took its lowest structure, which they relaxed again on metals and left as it was elsewhere, so another form may be lower in them. Each value is for the lowest structure found in which the adsorbate stays whole, counted from the clean slab and the free adsorbate, and is negative for binding. A member that reacted in every start, or in effect in its lowest structure, is missing. Reactions weren't searched for and no barrier was calculated, so a member with no remark on a lower product may be only metastable too. Members can also differ in their cell, as each one's coverage shows, and unlike surfaces in their slab's thickness and in how fully they're ended."], "members": [{"member": "H2O", "note": "0.9 per nm²; O bonded to the surface's Zr at 2.30 Å, hydrogen-bonded; its class is unchecked against measurements", "r²SCAN+rVV10": -1.25, "rev-vdW-DF2": -1.1, "RPBE-D3": -0.94, "HSE06-D3": -1.15, "ωB97M-V": -1.25}, {"member": "O2", "note": "0.9 per nm²; O bonded to the surface's Zr at 2.69 Å; its class is unchecked against measurements", "r²SCAN+rVV10": -0.28, "rev-vdW-DF2": -0.19, "RPBE-D3": -0.08, "HSE06-D3": -0.18, "ωB97M-V": -0.26}, {"member": "O3", "note": "0.9 per nm²; O bonded to the surface's Zr at 2.45 Å; its class is unchecked against measurements", "r²SCAN+rVV10": -0.74, "rev-vdW-DF2": -0.57, "RPBE-D3": -0.28, "HSE06-D3": -0.44, "ωB97M-V": -0.55}], "agreement": {"margin": 0.05, "all methods": {"on_each_member's_sign": {"agree": 3, "disagree": 0}, "on_each_pair's_order": {"agree": 3, "disagree": 0}}, "rev-vdW-DF2 against r²SCAN+rVV10": {"on_each_member's_sign": {"agree": 3, "disagree": 0}, "on_each_pair's_order": {"agree": 3, "disagree": 0}, "mean_difference": 0.137, "mean_absolute_difference_as_percent_of_the_mean_size": 18.1, "mean_absolute_difference_in_changes_between_members_as_percent_of_their_mean_size": 8.2}, "RPBE-D3 against r²SCAN+rVV10": {"on_each_member's_sign": {"agree": 3, "disagree": 0}, "on_each_pair's_order": {"agree": 3, "disagree": 0}, "mean_difference": 0.323, "mean_absolute_difference_as_percent_of_the_mean_size": 42.7, "mean_absolute_difference_in_changes_between_members_as_percent_of_their_mean_size": 26.8}, "HSE06-D3 against r²SCAN+rVV10": {"on_each_member's_sign": {"agree": 3, "disagree": 0}, "on_each_pair's_order": {"agree": 3, "disagree": 0}, "mean_difference": 0.167, "mean_absolute_difference_as_percent_of_the_mean_size": 22.0, "mean_absolute_difference_in_changes_between_members_as_percent_of_their_mean_size": 20.6}, "ωB97M-V against r²SCAN+rVV10": {"on_each_member's_sign": {"agree": 3, "disagree": 0}, "on_each_pair's_order": {"agree": 3, "disagree": 0}, "mean_difference": 0.07, "mean_absolute_difference_as_percent_of_the_mean_size": 9.3, "mean_absolute_difference_in_changes_between_members_as_percent_of_their_mean_size": 19.6}}}]}